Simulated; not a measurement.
{"series": "Ordered monolayers: R–COOH → RCOO* + H*; bare GaN(10-10); 2.03 molecules per nm²", "what_changes": "the tail", "about": "These values are gathered from the members' own records, and the series may have further members that aren't given here. A pair of members is compared in the methods that have both. The methods disagree on it if two put it in opposite orders, each by more than any stated margin, and it's otherwise too close to tell if one is within that margin. Signs are counted likewise. A percentage is null where the mean size is within the margin. Agreement between methods doesn't show that they're right.", "quantities": [{"quantity": "the energy of the equation, per molecule, in eV", "methods_and_checks": ["Plane-wave PAW DFT in VASP 6.6.1, at 0 K with no vibrations. rev-vdW-DF2 relaxed the structures, and r²SCAN+rVV10, optB88-vdW and BEEF-vdW are single points on those. These calculations missed our marks against measured monolayers, as their changes of work function are off by 69 to 87%, mostly too negative, and their energies are unchecked. A second, harder search of 55 random layers found a packing over 0.1 eV lower for 3 of them, by up to 0.3 eV (16%). It moved their changes of work function, which depend strongly on the packing, by about 0.14 eV (12%) on average, and by up to 1.6 eV."], "members": [{"member": "R = 1H,1H,2H,2H-perfluorohexyl", "rev-vdW-DF2": -3.95, "r²SCAN+rVV10": -4.38, "optB88-vdW": -4.38, "BEEF-vdW": -3.73}, {"member": "R = 1H,1H,2H,2H-perfluorodecyl", "rev-vdW-DF2": -4.07, "r²SCAN+rVV10": -4.56, "optB88-vdW": -4.66, "BEEF-vdW": -3.92}], "agreement": {"margin": 0.1, "all methods": {"on_each_member's_sign": {"agree": 2, "disagree": 0}, "on_each_pair's_order": {"agree": 1, "disagree": 0}}, "r²SCAN+rVV10 against rev-vdW-DF2": {"on_each_member's_sign": {"agree": 2, "disagree": 0}, "on_each_pair's_order": {"agree": 1, "disagree": 0}, "mean_difference": -0.46, "mean_absolute_difference_as_percent_of_the_mean_size": 11.5, "mean_absolute_difference_in_changes_between_members_as_percent_of_their_mean_size": 50.0}, "optB88-vdW against rev-vdW-DF2": {"on_each_member's_sign": {"agree": 2, "disagree": 0}, "on_each_pair's_order": {"agree": 1, "disagree": 0}, "mean_difference": -0.51, "mean_absolute_difference_as_percent_of_the_mean_size": 12.7, "mean_absolute_difference_in_changes_between_members_as_percent_of_their_mean_size": 133.3}, "BEEF-vdW against rev-vdW-DF2": {"on_each_member's_sign": {"agree": 2, "disagree": 0}, "on_each_pair's_order": {"agree": 1, "disagree": 0}, "mean_difference": 0.185, "mean_absolute_difference_as_percent_of_the_mean_size": 4.6, "mean_absolute_difference_in_changes_between_members_as_percent_of_their_mean_size": 58.3}}}, {"quantity": "the change of work function, in eV", "methods_and_checks": ["Plane-wave PAW DFT in VASP 6.6.1, at 0 K with no vibrations. rev-vdW-DF2 relaxed the structures, and r²SCAN+rVV10, optB88-vdW and BEEF-vdW are single points on those. These calculations missed our marks against measured monolayers, as their changes of work function are off by 69 to 87%, mostly too negative, and their energies are unchecked. A second, harder search of 55 random layers found a packing over 0.1 eV lower for 3 of them, by up to 0.3 eV (16%). It moved their changes of work function, which depend strongly on the packing, by about 0.14 eV (12%) on average, and by up to 1.6 eV."], "members": [{"member": "R = 1H,1H,2H,2H-perfluorohexyl", "rev-vdW-DF2": -0.08, "r²SCAN+rVV10": -0.06, "optB88-vdW": -0.08, "BEEF-vdW": -0.02}, {"member": "R = 1H,1H,2H,2H-perfluorodecyl", "rev-vdW-DF2": -0.42, "r²SCAN+rVV10": -0.38, "optB88-vdW": -0.41, "BEEF-vdW": -0.35}], "agreement": {"margin": 0.3, "all methods": {"on_each_member's_sign": {"agree": 1, "disagree": 0, "too_close_to_tell": 1}, "on_each_pair's_order": {"agree": 1, "disagree": 0}}, "r²SCAN+rVV10 against rev-vdW-DF2": {"on_each_member's_sign": {"agree": 1, "disagree": 0, "too_close_to_tell": 1}, "on_each_pair's_order": {"agree": 1, "disagree": 0}, "mean_difference": 0.03, "mean_absolute_difference_as_percent_of_the_mean_size": null, "mean_absolute_difference_in_changes_between_members_as_percent_of_their_mean_size": 5.9}, "optB88-vdW against rev-vdW-DF2": {"on_each_member's_sign": {"agree": 1, "disagree": 0, "too_close_to_tell": 1}, "on_each_pair's_order": {"agree": 1, "disagree": 0}, "mean_difference": 0.005, "mean_absolute_difference_as_percent_of_the_mean_size": null, "mean_absolute_difference_in_changes_between_members_as_percent_of_their_mean_size": 2.9}, "BEEF-vdW against rev-vdW-DF2": {"on_each_member's_sign": {"agree": 1, "disagree": 0, "too_close_to_tell": 1}, "on_each_pair's_order": {"agree": 1, "disagree": 0}, "mean_difference": 0.065, "mean_absolute_difference_as_percent_of_the_mean_size": null, "mean_absolute_difference_in_changes_between_members_as_percent_of_their_mean_size": 2.9}}}]}